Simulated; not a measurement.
{"property": "how strain changes a point defect's energies", "host": "monoclinic ZrO2", "formula": "ZrO2", "defect": "In on a site of Zr", "symbol": "In_Zr", "method": "Plane-wave PAW DFT, in a supercell of 144 sites with one k-point away from Γ, Gaussian smearing of 0.01 eV and no symmetry, at 0 K and without vibrations, dispersion or spin–orbit coupling. Each charge starts from its own lowest site, structure and spin, which a search of many sites, rebonded shapes and random moves had found in r²SCAN and HSE06, without strain and with an older build. HSE06 relaxed the atoms to 0.005 eV/Å without strain, and to 0.01 at each strain of the series. DD-r²SCAN and r²SCAN each moved the atoms again, without strain. Each method has its own lattice and elastic constants, and its cutoff's middle is 510 eV in HSE06, 570 eV in DD-r²SCAN and 570 eV in r²SCAN. DD-r²SCAN is a dielectric-dependent global hybrid on r²SCAN, whose 20.6% of exact exchange is the inverse of r²SCAN's optical permittivity. Each relaxed cell was searched for lower electronic states. A strained one starts from the unstrained structure and magnetic order, so another form may come lower under strain. Dipoles come from the stress less the perfect supercell's, averaged over the defect's own symmetry. Charged formation energies have Kumagai and Oba's correction, with r²SCAN's static permittivity and its slope in the strain. Their dipoles take the band edge's own slope, in place of the program's estimated offset.", "known_error": "Against measurements, and as a share of their mean size, HSE06 missed the volumes of 12 dopants in Si, Ge, GaAs and diamond by 20% on average, the pressure shifts of 16 levels in Si, Ge, GaAs and InP by 19%, and the traceless dipoles of 6 defects in Si and diamond by 26%, with every clear sign right. Most of those levels' shifts are largely the band's own. No other host was checked, and so no oxide or nitride.", "definitions": "Strain and stress are positive in tension. The conventional cell's a lies along x and its b in the plane of x and y, and tensors are listed as xx, yy, zz, yz, xz and xy. The elastic dipole is minus the formation energy's slope in the strain, with the atoms' chemical potentials fixed. The relaxation volume is that energy's slope in the pressure, where 1 Å³ is 6.24 meV/GPa. It's the crystal's change of volume at a fixed number of sites. An atom's listed neighbours are only its nearest, and may leave out bonds that are over about a tenth longer. A charged defect's values depend on where its electrons go, and have the Fermi level tied to the valence band's top unless they name the conduction band. Where a strain splits either edge, dipoles and slopes take its mean, while the series takes the highest valence state and the lowest conduction one. Under biaxial strain the crystal is a film on the named plane with a free face, and under uniaxial stress a bar along the named direction with free sides, both by linear elasticity. The values hold only for the printed form and its copies under the host's symmetry. Any form on an unlike site or along an unlike bond wasn't strained, though it can lie close in energy and have slopes of the other sign.", "notes": ["By the search it can also take the charge 0 and +1, at which it wasn't strained."], "host_crystal": {"space_group": "P2_1/c", "a_b_c_Å": {"HSE06": [5.15, 5.197, 5.323], "DD-r²SCAN": [5.135, 5.199, 5.305], "r²SCAN": [5.153, 5.225, 5.33]}, "β_in_HSE06_degrees": 99.6, "volume_per_atom_Å3": {"HSE06": 11.71, "DD-r²SCAN": 11.65, "r²SCAN": 11.8}, "bulk_modulus_GPa": {"HSE06": 203, "DD-r²SCAN": 185, "r²SCAN": 176}, "elastic_constants_in_HSE06_GPa": {"C11": 344, "C12": 177, "C13": 107, "C15": 45, "C22": 393, "C23": 170, "C25": -6, "C33": 293, "C35": 1, "C44": 87, "C46": -10, "C55": 92, "C66": 130}, "band_gap_eV": {"HSE06": 5.3, "DD-r²SCAN": 6.02, "r²SCAN": 4.15}, "gap_under_pressure_meV_per_GPa": {"HSE06": -3.6, "DD-r²SCAN": 1.9, "r²SCAN": 0.8}, "dipole_to_add_per_unit_charge_for_the_conduction_band_in_HSE06_eV": [0.1, 3.7, -3.5, 0.0, -2.1, 0.0]}, "states": [{"charge": -1, "net_spin_μB": 0, "structure_in_HSE06": {"point_group_within_0.1_Å": "1", "in_words": "One In has 7 O at 2.10 to 2.40 Å, and lies on a site of Zr, which in the perfect crystal has 7 neighbours at a mean 2.15 Å.", "nearest_atoms_Å": ["In 0.00 0.00 0.00", "O -1.77 1.09 -0.32", "O -1.18 -1.58 0.78", "O 0.71 1.45 1.46", "O -0.77 -0.73 -1.95", "O 1.63 -1.17 -0.99", "O 1.17 1.55 -1.22", "O 1.20 -1.15 1.73"]}, "Bader_charges_and_volumes_in_HSE06": "In +2.05 e and 11.1 Å³; the perfect host's O -1.36 e and 12.7 Å³; the perfect host's Zr +2.73 e and 9.8 Å³", "elastic_dipole_eV": {"HSE06": [6.4, 2.8, 1.6, 0.0, 0.8, -0.1], "DD-r²SCAN": [6.5, 2.1, 2.2, 0.0, 0.6, -0.1], "r²SCAN": [6.4, 2.3, 2.2, 0.0, 0.7, 0.0]}, "relaxation_volume_Å3": {"HSE06": 2.8, "DD-r²SCAN": 3.4, "r²SCAN": 3.5}, "relaxation_volume_with_the_Fermi_level_at_the_conduction_band_Å3": {"HSE06": 3.4, "DD-r²SCAN": 3.1, "r²SCAN": 3.4}, "slopes_of_the_formation_energy": {"meV_per_%_of_biaxial_strain": {"(0 0 1)": {"HSE06": -74, "DD-r²SCAN": -62, "r²SCAN": -62}}, "meV_per_%_of_strain_under_uniaxial_stress": {"[1 0 0]": {"HSE06": -47, "DD-r²SCAN": -52, "r²SCAN": -49}}}}], "agreement_of_the_methods": "Each of the defect's volumes and slopes has 3 methods. Of the 4 that aren't close to zero, they agree on every sign, and their range is a median 13% of the largest size.", "series_in_HSE06": {"hydrostatic_pressure": {"volume_change_%": [-1.5, 0.0, 1.5], "pressure_GPa": [2.91, 0.0, -3.05], "band_gap_eV": [5.294, 5.296, 5.311], "charge_-1": {"change_in_formation_energy_meV": [61, 0, -49], "mean_distance_from_In_to_its_6_nearest_O_Å": [2.182, 2.191, 2.201]}}, "biaxial_strain_on_(0 0 1)": {"strain_%": [-2.0, -1.0, 0.0, 1.0, 2.0], "stress_GPa": [-8.19, -4.09, 0.0, 3.97, 7.74], "volume_change_per_unit_strain": 1.05, "band_gap_eV": [5.553, 5.396, 5.296, 5.226, 5.17], "rise_of_the_valence_top_beyond_its_mean_slope_meV": [-42, -12, 0, -10, -36], "charge_-1": {"change_in_formation_energy_meV": [171, 82, 0, -68, -128], "mean_distance_from_In_to_its_6_nearest_O_Å": [2.164, 2.177, 2.191, 2.204, 2.219]}}, "uniaxial_stress_along_[1 0 0]": {"strain_%": [-1.0, 0.0, 1.0], "stress_GPa": [-2.3, 0.0, 2.43], "volume_change_per_unit_strain": 0.47, "band_gap_eV": [5.296, 5.296, 5.285], "charge_-1": {"change_in_formation_energy_meV": [47, 0, -47], "mean_distance_from_In_to_its_6_nearest_O_Å": [2.189, 2.191, 2.193]}}}, "run_times": ["HSE06 relaxation and search for lower states of the perfect supercell, in the DFT code (144 atoms): 37 s on one H200.", "HSE06 relaxation and search for lower states, in the DFT code (144 atoms): 30 s on one H200.", "HSE06 relaxations and searches for lower states under strain of the perfect supercell, in the DFT code, 2 runs (144 atoms): 54 to 107 s each on one H100.", "HSE06 relaxations and searches for lower states under strain of the perfect supercell, in the DFT code (144 atoms): 51 s on one H200.", "HSE06 relaxations and searches for lower states under strain, in the DFT code (144 atoms): 181 s on one H200.", "DD-r²SCAN relaxation and search for lower states of the perfect supercell, in the DFT code (144 atoms): 49 s on one H200.", "DD-r²SCAN relaxation and search for lower states, in the DFT code (144 atoms): 40 s on one H200.", "r²SCAN relaxation and search for lower states of the perfect supercell, in the DFT code (144 atoms): 147 s on 8 vCPUs (AMD EPYC).", "r²SCAN relaxation and search for lower states, in the DFT code (144 atoms): 203 s on 8 vCPUs (AMD EPYC)."]}